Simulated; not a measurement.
{"material": "amorphous Al₅₅Y₄₀Si₅ oxide", "family": "silicate, aluminate and oxynitride glasses", "design": {"Al": 55, "Mg": 0, "Sr": 0, "La": 0, "Y": 40, "Sc": 0, "Ta": 0, "Ti": 0, "nitrogen": 0}, "nominal_atomic_percent": {"Al": 21.78, "Y": 15.84, "Si": 1.98, "O": 60.4}, "method": "One small cell of this glass, which a learned potential quenched from the melt. r²SCAN in the DFT code relaxed the atoms without spin, in a cell whose volume the potential had set, and HSE06 was run on the result. A gap lies between a cell's highest filled and lowest empty levels at Γ, so tail and defect states count. The formation energy is from the elements' crystals and O₂ and N₂ molecules, with no correction. The quench is many orders of magnitude faster than any real melt's, and the glass has no hydrogen or pores, so a deposited film may be denser or lighter. This composition may crystallise or unmix when it is really melted.", "check_against_measurements": "None of these values has been checked against measurements.", "atoms_in_the_cell": {"Al": 18, "O": 47, "Si": 1, "Y": 12}, "shows_crystalline_order": false, "formation_energy_ev_per_atom": -3.364, "r2scan_gap_ev": 4.258, "hse06_gap_ev": 5.286, "relaxation": {"converged": true, "steps": 13, "energy_change_ev": -0.082, "largest_force_left_ev_per_angstrom": 0.045}, "structure_from_the_learned_potential": {"cubic_cell_side_angstrom": 9.95, "positions_angstrom": {"Al": [[1.033, 8.72, 5.158], [8.725, 4.705, 0.314], [1.036, 3.049, 6.127], [8.132, 3.273, 2.457], [8.096, 7.922, 4.733], [9.482, 9.427, 7.802], [0.937, 3.496, 9.03], [2.976, 8.009, 1.625], [1.833, 1.192, 9.067], [4.206, 2.801, 5.695], [5.777, 3.685, 0.107], [3.655, 0.028, 4.364], [5.076, 7.266, 2.979], [5.1, 2.627, 2.93], [8.105, 7.409, 1.66], [5.341, 8.01, 5.724], [0.656, 8.901, 0.835], [7.867, 2.763, 7.948]], "O": [[7.214, 3.966, 1.074], [8.637, 7.1, 3.26], [3.535, 6.213, 7.236], [1.312, 7.011, 4.701], [8.316, 0.853, 7.982], [8.429, 8.083, 8.06], [1.385, 7.307, 1.081], [3.685, 8.569, 5.559], [8.012, 3.905, 4.09], [4.493, 1.087, 5.746], [6.215, 9.8, 9.868], [2.114, 9.714, 1.467], [4.71, 3.871, 7.046], [1.205, 2.275, 7.734], [2.699, 4.345, 8.972], [9.167, 1.772, 2.328], [8.093, 6.415, 5.655], [6.721, 1.925, 2.829], [1.813, 4.392, 3.238], [5.428, 8.364, 7.47], [7.098, 2.326, 6.311], [8.083, 6.38, 0.204], [0.571, 9.867, 9.268], [6.629, 8.903, 4.925], [3.926, 8.101, 0.08], [1.047, 8.814, 6.968], [3.446, 0.577, 8.753], [5.143, 5.188, 9.254], [3.569, 6.429, 2.422], [6.396, 2.402, 8.991], [8.902, 8.945, 1.219], [0.345, 5.133, 9.382], [4.986, 3.696, 4.343], [4.208, 8.852, 2.851], [9.248, 9.221, 5.033], [1.603, 2.421, 0.405], [9.5, 4.52, 1.921], [0.392, 4.682, 6.248], [3.799, 1.433, 3.141], [5.25, 6.554, 4.64], [7.741, 4.544, 7.687], [1.876, 0.05, 4.288], [0.175, 2.158, 4.915], [4.661, 2.927, 1.229], [6.341, 7.433, 1.813], [9.045, 3.006, 9.36], [2.614, 3.374, 5.509]], "Si": [[3.956, 4.9, 8.109]], "Y": [[9.756, 5.343, 4.091], [8.161, 1.307, 4.598], [6.148, 7.52, 9.445], [6.716, 4.591, 5.677], [3.122, 8.374, 7.815], [5.893, 0.674, 7.609], [1.934, 5.145, 1.225], [9.223, 6.13, 7.587], [1.414, 1.897, 3.005], [4.322, 0.485, 0.938], [8.094, 0.973, 0.428], [3.012, 5.579, 4.73]]}}, "structure_relaxed_by_dft": {"cubic_cell_side_angstrom": 9.95, "positions_angstrom": {"Al": [[1.029, 8.755, 5.175], [8.722, 4.732, 0.302], [1.066, 3.037, 6.133], [8.148, 3.299, 2.445], [8.099, 7.942, 4.768], [9.464, 9.423, 7.827], [0.934, 3.512, 9.045], [2.961, 7.989, 1.634], [1.811, 1.216, 9.124], [4.222, 2.735, 5.638], [5.78, 3.68, 0.076], [3.668, 0.005, 4.366], [5.049, 7.213, 2.978], [5.127, 2.601, 2.888], [8.082, 7.411, 1.681], [5.317, 8.005, 5.727], [0.639, 8.908, 0.865], [7.895, 2.773, 7.927]], "O": [[7.221, 3.969, 1.046], [8.617, 7.137, 3.279], [3.465, 6.208, 7.244], [1.291, 7.061, 4.685], [8.327, 0.863, 7.972], [8.41, 8.077, 8.059], [1.358, 7.3, 1.094], [3.659, 8.546, 5.566], [7.994, 3.929, 4.076], [4.563, 1.031, 5.748], [6.229, 9.81, 9.857], [2.114, 9.686, 1.47], [4.613, 3.895, 6.955], [1.207, 2.293, 7.757], [2.698, 4.327, 8.972], [9.218, 1.822, 2.361], [8.137, 6.411, 5.656], [6.754, 1.915, 2.749], [1.761, 4.426, 3.284], [5.421, 8.343, 7.474], [7.102, 2.33, 6.297], [8.073, 6.402, 0.216], [0.539, 9.885, 9.3], [6.632, 8.908, 4.982], [3.943, 8.093, 0.099], [1.025, 8.785, 6.995], [3.406, 0.57, 8.786], [5.166, 5.166, 9.18], [3.552, 6.392, 2.401], [6.409, 2.422, 8.946], [8.874, 8.959, 1.243], [0.336, 5.148, 9.364], [5.032, 3.634, 4.317], [4.183, 8.801, 2.885], [9.249, 9.245, 5.038], [1.588, 2.465, 0.437], [9.502, 4.559, 1.908], [0.626, 4.748, 6.196], [3.847, 1.393, 3.125], [5.251, 6.539, 4.661], [7.827, 4.545, 7.618], [1.89, 0.1, 4.351], [0.093, 2.201, 4.971], [4.68, 2.907, 1.195], [6.318, 7.426, 1.82], [9.047, 3.012, 9.359], [2.59, 3.112, 5.326]], "Si": [[3.929, 4.892, 8.094]], "Y": [[9.727, 5.38, 4.076], [8.134, 1.301, 4.569], [6.176, 7.552, 9.447], [6.699, 4.604, 5.65], [3.128, 8.393, 7.841], [5.961, 0.661, 7.583], [1.902, 5.124, 1.252], [9.294, 6.151, 7.543], [1.443, 1.98, 3.157], [4.313, 0.447, 0.936], [8.099, 1.009, 0.461], [2.908, 5.58, 4.835]]}}, "run_times": ["a learned potential's quench at 7 K/ps in LAMMPS, 4 melts to a run, 4 runs (399 atoms): 2,610 to 3,578 s each on 4 vCPUs (AMD EPYC).", "a learned potential's quench of 6 small cells in LAMMPS (81 atoms): 342 s on 4 vCPUs (AMD EPYC).", "r²SCAN relaxation, 6 runs (78 to 81 atoms): 29 to 83 s each on 16 vCPUs (Intel Xeon).", "r²SCAN single point, 6 runs (78 to 81 atoms): 7 to 22 s each on 16 vCPUs (Intel Xeon).", "HSE06 single point, 6 runs (78 to 81 atoms): 17 to 30 s each on 16 vCPUs (Intel Xeon)."]}